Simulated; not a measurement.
{"material": "amorphous Al₄₅Si₃₆La₁₉ oxide", "family": "silicate, aluminate and oxynitride glasses", "design": {"Al": 45, "Mg": 0, "Sr": 0, "La": 19, "Y": 0, "Sc": 0, "Ta": 0, "Ti": 0, "nitrogen": 0}, "nominal_atomic_percent": {"Al": 16.79, "Si": 13.43, "La": 7.09, "O": 62.69}, "method": "One small cell of this glass, which a learned potential quenched from the melt. r²SCAN in the DFT code relaxed the atoms without spin, in a cell whose volume the potential had set, and HSE06 was run on the result. A gap lies between a cell's highest filled and lowest empty levels at Γ, so tail and defect states count. The formation energy is from the elements' crystals and O₂ and N₂ molecules, with no correction. The quench is many orders of magnitude faster than any real melt's, and the glass has no hydrogen or pores, so a deposited film may be denser or lighter. This composition may crystallise or unmix when it is really melted.", "check_against_measurements": "None of these values has been checked against measurements.", "atoms_in_the_cell": {"Al": 13, "La": 5, "O": 49, "Si": 11}, "shows_crystalline_order": false, "formation_energy_ev_per_atom": -3.167, "r2scan_gap_ev": 4.097, "hse06_gap_ev": 5.464, "relaxation": {"converged": true, "steps": 8, "energy_change_ev": -0.091, "largest_force_left_ev_per_angstrom": 0.019}, "structure_from_the_learned_potential": {"cubic_cell_side_angstrom": 10.216, "positions_angstrom": {"Al": [[0.043, 8.365, 3.597], [0.517, 0.435, 0.986], [1.763, 6.818, 5.605], [3.953, 4.824, 0.348], [1.25, 2.078, 6.664], [3.179, 9.191, 3.839], [3.945, 1.53, 4.632], [1.013, 3.782, 1.062], [9.873, 0.715, 4.131], [3.785, 3.097, 7.114], [8.3, 3.974, 2.029], [4.915, 1.805, 10.067], [2.934, 2.18, 2.166]], "La": [[9.894, 4.28, 4.863], [6.832, 9.494, 3.992], [7.498, 9.386, 8.537], [5.802, 6.136, 6.289], [8.887, 5.813, 8.817]], "O": [[6.418, 5.498, 8.451], [2.068, 5.306, 4.616], [4.499, 6.229, 1.164], [5.347, 3.68, 10.13], [4.189, 4.38, 5.865], [6.629, 7.181, 2.411], [8.137, 0.951, 7.342], [10.152, 6.918, 5.071], [7.207, 10.174, 1.965], [7.475, 3.925, 3.61], [1.746, 9.974, 10.148], [9.884, 3.056, 7.051], [8.912, 7.866, 7.41], [3.416, 7.335, 6.177], [5.573, 8.428, 7.187], [8.449, 5.583, 6.403], [5.738, 1.743, 4.493], [3.444, 3.142, 3.705], [9.108, 0.476, 0.21], [9.27, 9.365, 4.709], [10.049, 4.123, 2.348], [0.612, 1.916, 4.977], [9.244, 7.462, 2.453], [3.271, 5.261, 9.002], [7.857, 2.544, 1.244], [7.805, 3.384, 8.605], [7.539, 3.123, 5.97], [2.112, 3.53, 7.553], [1.255, 2.028, 1.376], [0.748, 4.611, 9.648], [6.5, 0.987, 9.879], [1.187, 5.975, 7.297], [1.22, 0.834, 7.841], [2.746, 3.992, 1.324], [8.058, 5.414, 1.067], [8.28, 1.488, 4.039], [4.445, 8.252, 3.052], [3.013, 0.672, 3.38], [5.383, 3.054, 7.744], [4.354, 1.646, 1.416], [3.099, 1.865, 6.106], [8.032, 7.667, 0.008], [4.139, 9.701, 5.333], [4.656, 5.691, 3.741], [0.295, 10.038, 2.666], [7.395, 7.509, 5.167], [1.775, 8.195, 4.2], [3.154, 9.293, 7.936], [3.61, 1.44, 8.924]], "Si": [[8.365, 2.517, 7.277], [5.017, 6.82, 2.536], [3.535, 4.627, 4.385], [7.686, 1.012, 0.864], [1.819, 4.919, 8.38], [8.774, 7.152, 5.959], [8.015, 7.011, 1.502], [2.412, 0.293, 8.768], [7.149, 2.564, 4.481], [4.046, 8.765, 6.72], [6.245, 3.931, 8.759]]}}, "structure_relaxed_by_dft": {"cubic_cell_side_angstrom": 10.216, "positions_angstrom": {"Al": [[0.027, 8.383, 3.597], [0.52, 0.432, 0.981], [1.755, 6.833, 5.592], [3.969, 4.827, 0.325], [1.243, 2.068, 6.681], [3.176, 9.189, 3.827], [3.941, 1.51, 4.631], [1.036, 3.779, 1.055], [9.86, 0.718, 4.135], [3.782, 3.135, 7.061], [8.319, 3.975, 2.025], [4.924, 1.773, 10.141], [2.949, 2.175, 2.165]], "La": [[9.889, 4.274, 4.877], [6.852, 9.512, 3.984], [7.531, 9.386, 8.567], [5.793, 6.15, 6.312], [8.896, 5.81, 8.824]], "O": [[6.419, 5.501, 8.48], [2.054, 5.328, 4.594], [4.518, 6.247, 1.117], [5.339, 3.648, 10.105], [4.172, 4.42, 5.831], [6.62, 7.182, 2.403], [8.118, 0.941, 7.333], [10.139, 6.915, 5.088], [7.248, 10.125, 1.949], [7.524, 3.922, 3.623], [1.76, 9.948, 10.172], [9.874, 3.049, 7.086], [8.871, 7.829, 7.419], [3.397, 7.357, 6.18], [5.577, 8.437, 7.154], [8.432, 5.565, 6.407], [5.728, 1.778, 4.504], [3.401, 3.145, 3.714], [9.112, 0.487, 0.195], [9.272, 9.373, 4.724], [10.063, 4.121, 2.335], [0.587, 1.93, 4.99], [9.227, 7.462, 2.472], [3.275, 5.246, 8.984], [7.863, 2.528, 1.282], [7.781, 3.362, 8.607], [7.575, 3.103, 5.957], [2.108, 3.538, 7.526], [1.276, 2.025, 1.367], [0.755, 4.612, 9.642], [6.501, 0.965, 9.903], [1.18, 5.978, 7.305], [1.227, 0.846, 7.879], [2.771, 3.994, 1.306], [8.061, 5.416, 1.074], [8.249, 1.458, 4.026], [4.426, 8.247, 3.031], [2.992, 0.671, 3.384], [5.385, 3.1, 7.665], [4.427, 1.67, 1.512], [3.107, 1.854, 6.112], [8.072, 7.664, 0.014], [4.126, 9.712, 5.32], [4.629, 5.698, 3.693], [0.281, 10.042, 2.661], [7.397, 7.49, 5.151], [1.76, 8.205, 4.197], [3.18, 9.328, 7.937], [3.605, 1.435, 9.024]], "Si": [[8.36, 2.501, 7.287], [5.007, 6.833, 2.5], [3.518, 4.643, 4.352], [7.698, 1.004, 0.865], [1.821, 4.92, 8.371], [8.753, 7.128, 5.964], [8.016, 7.01, 1.506], [2.421, 0.296, 8.802], [7.153, 2.56, 4.475], [4.047, 8.78, 6.712], [6.228, 3.923, 8.739]]}}, "run_times": ["a learned potential's quench at 7 K/ps in LAMMPS, 4 melts to a run, 4 runs (402 atoms): 4,800 to 4,900 s each on 4 vCPUs (AMD EPYC).", "a learned potential's quench of 6 small cells in LAMMPS (83 atoms): 316 s on 4 vCPUs (AMD EPYC).", "r²SCAN relaxation, 6 runs (78 to 83 atoms): 39 to 70 s each on 16 vCPUs (AMD EPYC, Intel Xeon).", "r²SCAN single point, 6 runs (78 to 83 atoms): 8 to 12 s each on 16 vCPUs (AMD EPYC, Intel Xeon).", "HSE06 single point, 6 runs (78 to 83 atoms): 13 to 23 s each on 16 vCPUs (AMD EPYC)."]}